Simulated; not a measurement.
{"film": "amorphous In–Ga–Zn oxide (In:Ga:Zn = 2:1:3)", "defect": "one H in an oxygen vacancy", "series": "Single H atoms in oxygen vacancies in amorphous In–Ga–Zn oxide (In:Ga:Zn = 2:1:3), from site to site", "method": "Plane-wave PAW DFT in our DFT code, at the one k-point (¼, ¼, ¼) and at the film's own fixed lattice. r²SCAN found the structures, with the middle of a smooth cutoff at 330 eV in the searches and then at 540 eV. HSE06, DD-PBE0 and HISS are single points at those structures, at 510 eV. DD-PBE0 has 1/ε∞ = 0.26 of exact exchange, by the film's calculated ε∞, and HISS is a double range-separated hybrid. An even number of electrons was relaxed without spin, and then tested for a lower magnetic state in r²SCAN, but in the hybrids only at saddles with a narrow gap. \"HSE06, relaxed\" is no single point, but has each structure converged again in HSE06. At each charge DFT relaxed starting structures about the site, and for a full shell that stayed there a learned potential proposed more. The lowest form at the site was taken, which needn't be the lowest in the cell. Where hops were searched, it then settled, step by step, into any lower minimum that it reaches with its electrons kept, either over less than 0.2 eV or, if that minimum is no hop away, by a way no higher than its lowest hop. Values are for the settled form unless they say otherwise. Only forms with the H on metal were searched, and a hydroxyl beside trapped electrons may lie lower. Further electrons count as the defect's if a metal within 4.2 Å of the H has a good share of them, so their trap may be a new bond beside it. Some starts at −1 moved metals or an O by 1 to 3 Å to make room for one, and how fast such a form arises is unknown. The learned potential followed up only the first round of those starts, and only where that gave a new or lower form. A hop moves an O or H by over 1.5 Å to another site, or changes what an H is bonded to. It keeps any trapped electrons at every minimum and saddle on its way, and in r²SCAN has a barrier back of at least 0.15 eV. Its barrier is r²SCAN's highest saddle over the start, with no zero-point energy or correction for images. Where it has several, those within 0.1 eV of that one were tested too, and some lower ones, as where its prefactor is large. Its rate adds the waiting time over any of them that lengthens the wait by a quarter or more in some method. An untested one may still be the slowest. A rate is along that one way, and counts no time in any minimum but the start. A hop's end may fall further. A single hop may be undone, so these aren't the activation energies of diffusion. Climbing-image nudged elastic bands (NEBs) ran towards the likeliest neighbouring minima. A saddle was sought at each hump, and any that converged was relaxed down both sides, until saddles, or NEBs with no hump, joined the two ends, or a few rounds had run. The lowest hops found are given, with each sort of end in turn. Rates are from harmonic transition-state theory with quantum modes and no thermal expansion, times Skodje and Truhlar's tunnelling factor for a parabolic barrier. A prefactor is one saddle's rate divided by exp(−barrier/kT), so it includes the zero-point energy, which the barrier leaves out. Every method's rate has r²SCAN's prefactor, in which any other mode within 15 cm⁻¹ of zero counts as 15. The modes are the whole cell's, at the lower cutoff. Structures and charges are r²SCAN's. In, Ga and Zn count as bonded to O within 2.65, 2.35 and 2.5 Å, and to H within 2.45, 2.2 and 2.25. A bond to O is broken or made if it passes that by 0.15 Å on both sides. Coordinates are in Å from the O, the vacant site, the H or the middle of two H.", "film's_making": "The film is modelled by 7 cubic, periodic and stoichiometric cells of 162 atoms, with no surface and no hydrogen of their own. A learned potential cooled each from a melt, at 10 K/ps from 1,900 to 700 K, at no pressure. 3 more of this film's cells were dropped for beginning to crystallise. r²SCAN relaxed the cells to zero pressure, though a cube keeps a shear stress of about 1 GPa, and aged them: it put a vacancy (neutral, and +2) or a proton at each O, or a hydride beside each metal atom, relaxed, undid that and relaxed again, and kept any form that was over 0.04 eV lower with no O–O or metal–metal bond. A wider search can still find lower ones. A sputtered or ALD film isn't made so, and its structure may differ.", "known_errors": "At 34 sites r²SCAN's search was repeated with twice the effort and another seed. Of their 50 lowest barriers, 37 stayed within 0.05 eV. The rest moved by a median of 24%, and three several-fold, mostly as the defect began in another form. At the full cutoff and with opposite finite differences, 12 hops' r²SCAN prefactors moved by 0.08 of a decade (root mean square; 20%), but the harmonic approximation itself wasn't tested. Converged again in cells eight times as large, in r²SCAN at the lower cutoff, 61 barriers moved by 0.10 eV (root mean square; 12% of their mean), and most where the defect rearranges the film widely. Nine more had saddles whose filled level lay over r²SCAN's conduction edge or within 0.3 eV of it, and at least four of those ionised. Even with their electrons kept at the defect, the nine fell by 25% on average (17% in HSE06 at those structures), and two by over 75%. At the same structures, 31 r²SCAN barriers differed in VASP by 0.05 eV (root mean square; 6%). Against the RPA at the same structures, 36 barriers of defects with H were on average 12% lower in r²SCAN, and 7 to 8% in HSE06 and DD-PBE0, while HISS's scattered by 12%. For 24 of bare vacancies, the root mean square difference was 5% in HSE06 and DD-PBE0, 10% in r²SCAN and 14% in HISS.", "lab_check": "We found no measured barrier or rate that is known to be this defect's, so these values are unchecked. Models of films' anneals and transistors' drift that were built on like calculations have missed their tests against measurements.", "cell": {"atoms": "In24 Ga12 Zn36 O90", "side_Å": 12.63, "film's_density_g/cm³": 6.06}, "site": "cell 2, site 161 (InGa2Zn), an O that was chosen at random, apart from its cell's others", "charges": [{"charge": "+1", "start": {"vacant_O_site_in_the_perfect_film": {"its_metals_(and_how_many_O_each_has)": "Ga at 1.84 Å (4 O), Zn at 2.00 Å (5 O), Ga at 2.15 Å (5 O), In at 2.18 Å (5 O)", "Bader_charge_e": -1.32, "electron's_potential_energy_over_the_mean_at_O_eV": -0.37}, "hydrogen_is": "H on metal", "hydrogen": [{"nearest_O_Å": 2.397, "its_metals": "Ga at 1.58 Å (3 O), Zn at 2.05 Å (4 O)", "Bader_charge_e": -0.45}]}, "search": "36 relaxations at neighbouring places, 26 NEBs and 30 saddles", "hops": [{"hop": "H moves among the metals", "saddles_on_the_way": 2, "H_moves_Å": [3.53], "film's_change": {"furthest_move": "O by 1.72 Å", "move_over_0.5_Å": "2 O and 2 In", "bonds_broken": "2 In–O and 1 Zn–O", "bonds_made": "2 In–O and 1 Ga–O"}, "saddle": {"its_unstable_mode_moves_most": "O", "hydrogen": [{"nearest_O_Å": 2.214, "its_metals": "Ga at 1.63 Å (4 O), Ga at 1.76 Å (4 O)", "Bader_charge_e": -0.43}], "moving_O's_metals": "Zn at 1.95 Å (4 O), Ga at 1.96 Å (4 O), In at 2.20 Å (5 O)", "atoms_within_3.5_Å_of_the_moving_O_xyz": "O 0.00 0.00 0.00; Zn -1.08 1.31 -0.96; Ga 0.13 -1.52 -1.22; In 1.47 -0.26 1.62; H 1.88 -1.32 -1.13; O -1.15 -2.51 -0.22; In -2.52 -1.12 0.73; O -2.86 0.20 -0.86; O 1.35 -2.31 1.37; O -1.01 -1.03 -2.71; Ga 2.69 -0.03 -1.71; O 3.19 0.17 0.14; O -1.53 -1.66 2.53; O -0.42 2.19 -2.62; Zn -0.32 -3.07 1.54; O -2.08 2.77 -0.19", "imaginary_wavenumber_cm⁻¹": 24}, "end": {"hydrogen_is": "H on metal", "hydrogen": [{"nearest_O_Å": 2.443, "its_metals": "Ga at 1.67 Å (4 O), Zn at 1.93 Å (4 O)", "Bader_charge_e": -0.45}]}, "end_over_the_start_eV": {"r²SCAN": 0.33, "HSE06": 0.37, "DD-PBE0": 0.37, "HISS": 0.43, "HSE06, relaxed": 0.35}, "barrier_eV": {"r²SCAN": 0.65, "HSE06": 0.66, "DD-PBE0": 0.67, "HISS": 0.69}, "barrier's_range_across_methods": {"eV": 0.04, "percent_of_their_mean": 6}, "zero-point_change_eV": 0.02, "rates": {"100 °C": {"prefactor_THz": 0.73, "log10_of_the_rate_per_second": {"r²SCAN": 3.1, "HSE06": 3.0, "DD-PBE0": 2.9, "HISS": 2.5}, "range_in_decades": 0.6, "H's_rate_over_D's": 0.9}, "250 °C": {"prefactor_THz": 0.84, "log10_of_the_rate_per_second": {"r²SCAN": 5.7, "HSE06": 5.6, "DD-PBE0": 5.5, "HISS": 5.2}, "range_in_decades": 0.4, "H's_rate_over_D's": 1.0}, "400 °C": {"prefactor_THz": 0.9, "log10_of_the_rate_per_second": {"r²SCAN": 7.1, "HSE06": 7.0, "DD-PBE0": 7.0, "HISS": 6.8}, "range_in_decades": 0.3, "H's_rate_over_D's": 1.0}}, "notes": ["At the saddle, a run in relaxed HSE06 failed."]}, {"hop": "from H on metal to a hydroxyl", "saddles_on_the_way": 1, "H_moves_Å": [1.67], "film's_change": {"furthest_move": "In by 0.74 Å", "move_over_0.5_Å": "2 In and 1 O", "bonds_broken": "1 In–O and 1 Zn–O", "bonds_made": "2 In–O and 1 Ga–O"}, "saddle": {"its_unstable_mode_moves_most": "H", "hydrogen": [{"nearest_O_Å": 1.336, "next_O_Å": 2.62, "between_those_O_Å": 3.34, "nearest_O's_metals": "Zn at 2.16 Å (4 O), In at 2.25 Å (5 O), In at 2.36 Å (6 O)", "its_metals": "Ga at 1.80 Å (3 O), Zn at 1.98 Å (4 O)", "Bader_charge_e": 0.02}], "atoms_within_3.5_Å_of_the_moving_H_xyz": "H 0.00 0.00 0.00; O -0.37 0.68 1.09; Ga -0.02 -1.28 -1.26; Zn -1.12 1.43 -0.79; In 1.64 -0.23 1.92; O -1.26 -2.29 -0.15; O 2.87 -0.33 0.14; O -2.85 0.30 -0.83; In -2.73 -1.02 0.82; Ga 2.61 0.22 -1.55; O 1.27 -2.30 1.76; O -1.15 -1.06 -2.80; Zn -0.48 -2.86 1.58; O 1.22 -2.52 -1.91; O -0.49 2.25 -2.51; In -1.42 0.54 3.07; O -1.67 -1.48 2.64; O 1.60 -0.03 -3.09", "imaginary_wavenumber_cm⁻¹": 1278}, "end": {"hydrogen_is": "a hydroxyl", "hydrogen": [{"nearest_O_Å": 0.979, "next_O_Å": 2.87, "between_those_O_Å": 3.61, "nearest_O's_metals": "In at 2.22 Å (6 O), In at 2.29 Å (6 O)", "Bader_charge_e": 0.48}], "trapped_electrons": {"of_the_highest_filled_level": "Ga with 3 O has 20% (and gains 0.76 e), Zn with 3 O has 12% (and gains 0.34 e)", "closest_of_those_metals": "Ga–Zn at 2.65 Å, against 3.14 in the perfect film"}}, "end_over_the_start_eV": {"r²SCAN": 0.3, "HSE06": 0.32, "DD-PBE0": 0.35, "HISS": 0.64, "HSE06, relaxed": 0.32}, "barrier_eV": {"r²SCAN": 0.94, "HSE06": 1.04, "DD-PBE0": 1.08, "HISS": 1.34, "HSE06, relaxed": 1.05}, "barrier's_range_across_methods": {"eV": 0.4, "percent_of_their_mean": 37}, "zero-point_change_eV": -0.12, "rates": {"100 °C": {"prefactor_THz": 1200.0, "log10_of_the_rate_per_second": {"r²SCAN": 2.3, "HSE06": 1.0, "DD-PBE0": 0.6, "HISS": -3.1, "HSE06, relaxed": 0.9}, "range_in_decades": 5.4, "H's_rate_over_D's": 4.5}, "250 °C": {"prefactor_THz": 290.0, "log10_of_the_rate_per_second": {"r²SCAN": 5.4, "HSE06": 4.4, "DD-PBE0": 4.1, "HISS": 1.5, "HSE06, relaxed": 4.3}, "range_in_decades": 3.9, "H's_rate_over_D's": 2.4}, "400 °C": {"prefactor_THz": 160.0, "log10_of_the_rate_per_second": {"r²SCAN": 7.1, "HSE06": 6.4, "DD-PBE0": 6.2, "HISS": 4.1, "HSE06, relaxed": 6.4}, "range_in_decades": 3.0, "H's_rate_over_D's": 1.9}}}, {"hop": "H moves among the metals", "saddles_on_the_way": 2, "H_moves_Å": [5.05], "film's_change": {"furthest_move": "O by 2.12 Å", "move_over_0.5_Å": "1 O, 1 In, 1 Zn and 1 Ga", "bonds_broken": "2 In–O, 1 Ga–O and 1 Zn–O", "bonds_made": "2 In–O and 2 Ga–O"}, "saddle": {"its_unstable_mode_moves_most": "H", "hydrogen": [{"nearest_O_Å": 2.348, "its_metals": "Ga at 1.74 Å (4 O)", "Bader_charge_e": -0.47}], "atoms_within_3.5_Å_of_the_moving_H_xyz": "H 0.00 0.00 0.00; Ga -1.22 0.86 -0.88; Zn 1.54 -0.55 1.67; O -0.59 -0.30 -2.25; O -0.04 0.14 2.42; Zn -1.70 -0.48 1.82; O -2.63 0.03 0.15; O 1.65 2.05 0.43; In 0.13 -2.09 -1.70; O -1.15 2.49 0.15; In 0.11 2.20 1.93; Ga 1.34 2.66 -1.24; O -0.88 -3.14 -0.27; O 3.19 -0.40 0.82", "imaginary_wavenumber_cm⁻¹": 58}, "end": {"hydrogen_is": "H on metal", "hydrogen": [{"nearest_O_Å": 2.427, "its_metals": "Zn at 1.63 Å (3 O), In at 2.16 Å (4 O), In at 2.31 Å (5 O)", "Bader_charge_e": -0.48}]}, "end_over_the_start_eV": {"r²SCAN": -0.53, "HSE06": -0.44, "DD-PBE0": -0.43, "HISS": -0.34, "HSE06, relaxed": -0.44}, "barrier_eV": {"r²SCAN": 1.22, "HSE06": 1.29, "DD-PBE0": 1.3, "HISS": 1.45, "HSE06, relaxed": 1.29}, "barrier's_range_across_methods": {"eV": 0.24, "percent_of_their_mean": 18}, "zero-point_change_eV": -0.06, "rates": {"100 °C": {"prefactor_THz": 29.0, "log10_of_the_rate_per_second": {"r²SCAN": -3.0, "HSE06": -4.0, "DD-PBE0": -4.1, "HISS": -6.2, "HSE06, relaxed": -4.0}, "range_in_decades": 3.2, "H's_rate_over_D's": 1.4}, "250 °C": {"prefactor_THz": 20.0, "log10_of_the_rate_per_second": {"r²SCAN": 1.6, "HSE06": 0.9, "DD-PBE0": 0.7, "HISS": -0.7, "HSE06, relaxed": 0.8}, "range_in_decades": 2.3, "H's_rate_over_D's": 1.2}, "400 °C": {"prefactor_THz": 17.0, "log10_of_the_rate_per_second": {"r²SCAN": 4.1, "HSE06": 3.6, "DD-PBE0": 3.5, "HISS": 2.3, "HSE06, relaxed": 3.5}, "range_in_decades": 1.8, "H's_rate_over_D's": 1.2}}}]}], "note_on_the_runs": "A run of rough relaxations has up to four, with the time of all and the steps of the longest.", "run_times": ["rough r²SCAN relaxations of a search, in our DFT code, 9 runs (162 atoms): 229 to 489 s each on 8 vCPUs (AMD EPYC).", "rough r²SCAN bands, with their saddles and descents, in our DFT code, 26 runs (162 atoms): 99 to 1,543 s each on 8 vCPUs (AMD EPYC).", "r²SCAN saddle search and single point, in our DFT code, 3 runs (162 atoms): 168 to 431 s each on 8 vCPUs (AMD EPYC, Intel Xeon).", "single points in HSE06, DD-PBE0, HISS, with the search for lower states, in our DFT code, 6 runs (162 atoms): 39 to 103 s each on one H100.", "r²SCAN relaxation and single point, in our DFT code, 3 runs (162 atoms): 175 to 765 s each on 8 vCPUs (AMD EPYC, Intel Xeon).", "HSE06 relaxation and single point, in our DFT code, 3 runs (162 atoms): 23 to 28 s each on one H100.", "the whole cell's rough r²SCAN force constants, by finite differences, in our DFT code, 4 runs (162 atoms): 10,458 to 14,704 s each on 4 vCPUs (AMD EPYC).", "HSE06 saddle search and single point, in our DFT code, 2 runs (162 atoms): 31 to 35 s each on one H100."]}